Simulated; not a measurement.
{"material": "R-3 MgPSe₃(0001) on P6₃mc InN(11-20)", "family": "junctions of semiconductors and insulators", "design": {"substrate": "InN", "film": "MgPSe3", "fit": 1}, "method": "One abrupt interface between two stoichiometric slabs in vacuum, at 0 K, with the film strained to the substrate. Indices are on the axes of each space group's standard setting. Each crystal was relaxed beforehand in r²SCAN+rVV10 in VASP. The learned potential PET-MAD ranked its faces and endings, and with D3 chose the arrangement, and but for magnetic metals and some other magnets set the film's thinning and inner displacements and each slab's far face, which DFT holds as they are. r²SCAN+rVV10 in our DFT code (PAW, 480 eV, dipole correction) relaxed up to 6 Å on each side of the interface, and the same atoms of each slab alone, for up to three pairs of endings. The values are those of the pair with the highest work of separation less the cost of its two cuts, which is the potential's less what the bare slabs gain in DFT. Band edges are those of the unstrained bulk crystals in HSE06, plus any spin–orbit shift from r²SCAN in VASP, lined up by the atoms' potentials in each slab's middle, and followed to the interface along any field there.", "check_against_measurements": {"summary": "The valence offsets were compared with published measurements on 103 pairs, whatever face was measured, and the conduction offsets on 40, many of them derived from measured gaps. They were 0.91 and 0.93 eV off (root mean square). Half of the valence offsets were within 0.38 eV, but 19 missed by over 1 eV, and the worst by 3.9 eV. Sorted afterwards, those with a face that is said to be made neutral by a partly filled plane, or with a warning of a field, did no better than predicting no change, and those with a gap of over 6 eV were about 1.2 eV off. The work and the dipole are unchecked. About a fifth of the library was added after this comparison: most of its magnets, ordered alloys and semimetals, every crystal of over 24 atoms, and those with Pr, Nd or a noble gas.", "properties": {"valence offset": {"bar": "missed, with a mean error in a change of 0.92 eV, against a bar of 0.35 and 1.76 for predicting no change", "least_change_taken_as_resolved": "0.95 eV"}, "conduction offset": {"bar": "missed, with a mean error in a change of 0.70 eV, against a bar of 0.35 and 1.42 for predicting no change", "least_change_taken_as_resolved": "0.95 eV"}}}, "known_limit": "Our DFT code often warns that a k-mesh, which is shifted off Γ, lacks the crystal's symmetry. For 107 bulk crystals with that warning, the HSE06 gaps were within 0.1 eV of VASP's. Its effect on the slabs is untested.", "warnings": ["Nothing tests how far the two crystals would react in time, or whether this interface could be grown. Other faces, endings or oxygen contents can give very different values."], "caution": "Some of these results are doubtful; see the notes after them.", "substrate": {"formula": "InN", "space_group": "P6_3mc", "lattice_lengths_A": [3.54, 3.54, 5.723], "face": "(11-20)", "cells_in_the_ending": 1, "outer_planes_before_relaxing": "In₂N₂, In₂N₂ at 1.8 Å", "on_the_relaxed_bare_face": "each element's outermost atom lies at a depth of 0.0 Å for N and 0.2 Å for In", "hse06_gap_eV": 0.68, "r2scan_rvv10_gap_without_spin_orbit_coupling_eV": 0.04, "spin_orbit_coupling_included": true, "bare_ionisation_energy_eV": 5.96, "bare_electron_affinity_eV": 5.27}, "film": {"formula": "MgPSe3", "space_group": "R-3", "lattice_lengths_A": [6.392, 6.392, 20.19], "face": "(0001)", "cells_in_the_ending": 1, "outer_planes_before_relaxing": "Se₃, P at 0.6 Å, Mg₂ at 1.7 Å, P at 2.8 Å", "on_the_relaxed_bare_face": "each element's outermost atom lies at a depth of 0.0 Å for Se, 0.6 Å for P and 1.7 Å for Mg", "note": "The lattice lengths are the unstrained crystal's, and the bare levels the strained film's.", "hse06_gap_eV": 3.0, "r2scan_rvv10_gap_without_spin_orbit_coupling_eV": 2.45, "spin_orbit_coupling_included": true, "bare_ionisation_energy_eV": 6.59, "bare_electron_affinity_eV": 3.58}, "fit": "2 cells of MgPSe₃(0001) on 2 of InN(11-20), with [1-210] along [1-100], in 70.2 Å² and 164 atoms; the film is strained by +3.4% and −4.1% in the plane and +0.6% along its normal", "values": {"valence_offset_eV": -1.02, "conduction_offset_eV": 1.3, "work_of_separation_J_per_m2": 0.35, "shortest_distance_across_A": 3.03, "interface_dipole_eV": -0.39, "alignment": "straddling (type I), with the lower conduction edge in InN and the higher valence edge in InN"}, "standard_errors": {}, "definitions": {"valence_offset_eV": "The film's valence edge less the substrate's.", "conduction_offset_eV": "The film's conduction edge less the substrate's.", "work_of_separation_J_per_m2": "The energy to part the interface into two relaxed slabs, with the film still strained.", "shortest_distance_across_A": "The shortest distance between an atom of the substrate and one of the film.", "interface_dipole_eV": "How far joining raises the film's levels against the substrate's, from where a common vacuum level puts them."}, "search": ["the learned potential PET-MAD, with D3's dispersion, relaxed 32 placings, and has a work of separation of 0.37 J/m² for this one", "InN ends, before relaxing and in one cell of its face, in In₂N₂, In₂N₂ at 1.8 Å", "MgPSe₃ ends, before relaxing and in one cell of its face, in Se₃, P at 0.6 Å, Mg₂ at 1.7 Å, P at 2.8 Å"], "other_endings": [], "bonding": "shortest distance across 3.03 Å (Se–N, the film's atom first); contacts within 1.17 times their covalent radii and 0.7 Å of both atoms' shortest: none", "structure": {"cell_A": [[0.0, 6.132, 0.0], [-11.446, 0.0, 0.0], [0.0, 0.0, 56.0]], "symbols": "In In N N In In N N In In N N In In N N In In N N In In N N In In N N In In N N In In N N In In N N In In N N In In N N In In N N In In N N In In N N In In N N In In N N In In N N In In N N In In N N In In N N In In N N In In N N In In N N In In N N In In N N Se Se Se P Mg Mg P Se Se Se Se Se Se P Mg Mg P Se Se Se Se Se Se P Mg Mg P Se Se Se Se Se Se P Mg Mg P Se Se Se Se Se Se P Mg Mg P Se Se Se Se Se Se P Mg Mg P Se Se Se", "substrate_atoms": 104, "positions_from_the_learned_potential_A": [[-5.85, 3.88, 7.75], [-2.99, 2.25, 7.75], [-2.15, 4.13, 7.5], [-5.01, 2.0, 7.5], [-5.71, 0.99, 9.25], [-2.85, 5.14, 9.25], [-2.15, 1.03, 9.3], [-5.01, 5.1, 9.3], [-5.72, 4.08, 11.09], [-2.86, 2.05, 11.09], [-2.17, 4.1, 11.05], [-5.03, 2.03, 11.05], [-5.71, 1.02, 12.83], [-2.85, 5.11, 12.83], [-2.16, 1.02, 12.83], [-5.02, 5.11, 12.83], [-5.71, 4.09, 14.6], [-2.85, 2.04, 14.6], [-2.16, 4.09, 14.6], [-5.02, 2.04, 14.6], [-5.71, 1.02, 16.37], [-2.85, 5.11, 16.37], [-2.16, 1.02, 16.37], [-5.02, 5.11, 16.37], [-5.71, 4.09, 18.14], [-2.85, 2.04, 18.14], [-2.16, 4.09, 18.14], [-5.02, 2.04, 18.14], [-5.71, 1.02, 19.91], [-2.85, 5.11, 19.91], [-2.16, 1.02, 19.91], [-5.02, 5.11, 19.91], [-5.71, 4.09, 21.68], [-2.85, 2.04, 21.68], [-2.16, 4.09, 21.68], [-5.02, 2.04, 21.68], [-5.71, 1.02, 23.45], [-2.85, 5.11, 23.45], [-2.16, 1.02, 23.45], [-5.02, 5.11, 23.45], [-5.72, 4.08, 25.21], [-2.86, 2.05, 25.21], [-2.16, 4.1, 25.22], [-5.03, 2.04, 25.23], [-5.71, 1.01, 27.04], [-2.86, 5.12, 27.01], [-2.15, 1.02, 26.99], [-5.02, 5.11, 26.99], [-5.77, 3.93, 28.61], [-2.96, 2.18, 28.59], [-2.18, 4.1, 28.74], [-5.01, 2.0, 28.77], [-0.12, 3.88, 7.75], [-8.71, 2.25, 7.75], [-7.87, 4.13, 7.5], [-10.73, 2.0, 7.5], [-11.44, 0.99, 9.25], [-8.57, 5.14, 9.25], [-7.88, 1.03, 9.3], [-10.74, 5.1, 9.3], [-11.44, 4.08, 11.09], [-8.58, 2.05, 11.09], [-7.89, 4.1, 11.05], [-10.75, 2.03, 11.05], [-11.44, 1.02, 12.83], [-8.57, 5.11, 12.83], [-7.88, 1.02, 12.83], [-10.74, 5.11, 12.83], [-11.44, 4.09, 14.6], [-8.57, 2.04, 14.6], [-7.88, 4.09, 14.6], [-10.74, 2.04, 14.6], [-11.44, 1.02, 16.37], [-8.57, 5.11, 16.37], [-7.88, 1.02, 16.37], [-10.74, 5.11, 16.37], [-11.44, 4.09, 18.14], [-8.57, 2.04, 18.14], [-7.88, 4.09, 18.14], [-10.74, 2.04, 18.14], [-11.44, 1.02, 19.91], [-8.57, 5.11, 19.91], [-7.88, 1.02, 19.91], [-10.74, 5.11, 19.91], [-11.44, 4.09, 21.68], [-8.57, 2.04, 21.68], [-7.88, 4.09, 21.68], [-10.74, 2.04, 21.68], [-11.44, 1.02, 23.45], [-8.57, 5.11, 23.45], [-7.88, 1.02, 23.45], [-10.74, 5.11, 23.45], [-11.44, 4.08, 25.21], [-8.58, 2.06, 25.2], [-7.89, 4.1, 25.22], [-10.74, 2.04, 25.21], [-11.43, 1.01, 27.01], [-8.56, 5.13, 27.03], [-7.87, 1.03, 26.98], [-10.73, 5.12, 27.0], [-0.14, 3.92, 28.56], [-8.68, 2.26, 28.53], [-7.82, 4.13, 28.75], [-10.71, 2.05, 28.72], [-10.56, 2.98, 48.5], [-6.84, 2.99, 48.5], [-8.7, 6.02, 48.5], [-8.7, 1.97, 47.89], [-10.6, 5.05, 46.79], [-6.79, 5.05, 46.77], [-8.7, 1.99, 45.68], [-6.84, 0.99, 45.07], [-10.55, 0.98, 45.06], [-8.71, 4.08, 45.07], [-8.67, 0.08, 41.78], [-10.68, 3.18, 41.78], [-1.07, 0.07, 41.78], [-6.81, 5.22, 41.17], [-8.71, 2.15, 40.08], [-10.63, 5.22, 40.05], [-1.08, 2.15, 38.95], [-10.66, 1.15, 38.35], [-8.66, 4.19, 38.34], [-6.82, 1.17, 38.34], [-1.08, 0.24, 35.08], [-8.76, 0.27, 35.13], [-10.6, 3.28, 35.15], [-10.63, 5.38, 34.56], [-1.02, 2.33, 33.41], [-8.74, 2.33, 33.38], [-10.59, 5.4, 32.37], [-8.8, 4.4, 31.63], [-0.97, 4.39, 31.66], [-10.62, 1.34, 31.71], [-4.83, 6.05, 48.5], [-1.12, 6.05, 48.5], [-2.97, 2.95, 48.5], [-2.98, 5.04, 47.89], [-4.88, 1.98, 46.79], [-1.07, 1.98, 46.77], [-2.98, 5.06, 45.68], [-1.11, 4.06, 45.07], [-4.83, 4.04, 45.06], [-2.98, 1.01, 45.07], [-2.95, 3.15, 41.78], [-4.96, 0.11, 41.78], [-6.8, 3.13, 41.78], [-1.08, 2.15, 41.17], [-2.99, 5.22, 40.08], [-4.91, 2.15, 40.05], [-6.81, 5.22, 38.95], [-4.94, 4.22, 38.35], [-2.93, 1.13, 38.34], [-1.1, 4.24, 38.34], [-6.74, 3.31, 34.97], [-3.07, 3.34, 34.94], [-4.88, 0.23, 34.89], [-4.91, 2.32, 34.28], [-6.89, 5.4, 33.32], [-2.95, 5.39, 33.26], [-4.94, 2.31, 32.05], [-3.0, 1.33, 31.55], [-6.82, 1.27, 31.54], [-4.96, 4.44, 31.5]], "relaxed_positions_A": [[-5.85, 3.88, 7.75], [-2.99, 2.25, 7.75], [-2.15, 4.13, 7.5], [-5.01, 2.0, 7.5], [-5.71, 0.99, 9.25], [-2.85, 5.14, 9.25], [-2.15, 1.03, 9.3], [-5.01, 5.1, 9.3], [-5.72, 4.08, 11.09], [-2.86, 2.05, 11.09], [-2.17, 4.1, 11.05], [-5.03, 2.03, 11.05], [-5.71, 1.02, 12.83], [-2.85, 5.11, 12.83], [-2.16, 1.02, 12.83], [-5.02, 5.11, 12.83], [-5.71, 4.09, 14.6], [-2.85, 2.04, 14.6], [-2.16, 4.09, 14.6], [-5.02, 2.04, 14.6], [-5.71, 1.02, 16.37], [-2.85, 5.11, 16.37], [-2.16, 1.02, 16.37], [-5.02, 5.11, 16.37], [-5.71, 4.09, 18.14], [-2.85, 2.04, 18.14], [-2.16, 4.09, 18.14], [-5.02, 2.04, 18.14], [-5.71, 1.02, 19.91], [-2.85, 5.11, 19.91], [-2.16, 1.02, 19.91], [-5.02, 5.11, 19.91], [-5.71, 4.09, 21.68], [-2.85, 2.04, 21.68], [-2.16, 4.09, 21.68], [-5.02, 2.04, 21.68], [-5.71, 1.02, 23.45], [-2.85, 5.11, 23.45], [-2.16, 1.02, 23.45], [-5.02, 5.11, 23.45], [-5.72, 4.08, 25.21], [-2.85, 2.05, 25.2], [-2.16, 4.09, 25.22], [-5.02, 2.04, 25.23], [-5.71, 1.02, 27.03], [-2.86, 5.12, 27.01], [-2.14, 1.02, 26.99], [-5.01, 5.12, 26.98], [-5.78, 3.94, 28.59], [-2.96, 2.18, 28.57], [-2.19, 4.11, 28.76], [-5.02, 2.01, 28.79], [-0.12, 3.88, 7.75], [-8.71, 2.25, 7.75], [-7.87, 4.13, 7.5], [-10.73, 2.0, 7.5], [-11.44, 0.99, 9.25], [-8.57, 5.14, 9.25], [-7.88, 1.03, 9.3], [-10.74, 5.1, 9.3], [-11.44, 4.08, 11.09], [-8.58, 2.05, 11.09], [-7.89, 4.1, 11.05], [-10.75, 2.03, 11.05], [-11.44, 1.02, 12.83], [-8.57, 5.11, 12.83], [-7.88, 1.02, 12.83], [-10.74, 5.11, 12.83], [-11.44, 4.09, 14.6], [-8.57, 2.04, 14.6], [-7.88, 4.09, 14.6], [-10.74, 2.04, 14.6], [-11.44, 1.02, 16.37], [-8.57, 5.11, 16.37], [-7.88, 1.02, 16.37], [-10.74, 5.11, 16.37], [-11.44, 4.09, 18.14], [-8.57, 2.04, 18.14], [-7.88, 4.09, 18.14], [-10.74, 2.04, 18.14], [-11.44, 1.02, 19.91], [-8.57, 5.11, 19.91], [-7.88, 1.02, 19.91], [-10.74, 5.11, 19.91], [-11.44, 4.09, 21.68], [-8.57, 2.04, 21.68], [-7.88, 4.09, 21.68], [-10.74, 2.04, 21.68], [-11.44, 1.02, 23.45], [-8.57, 5.11, 23.45], [-7.88, 1.02, 23.45], [-10.74, 5.11, 23.45], [-11.43, 4.08, 25.2], [-8.58, 2.05, 25.2], [-7.89, 4.1, 25.23], [-10.74, 2.04, 25.22], [-11.43, 1.01, 27.01], [-8.56, 5.13, 27.03], [-7.87, 1.03, 26.98], [-10.73, 5.12, 26.99], [-0.13, 3.93, 28.55], [-8.67, 2.24, 28.54], [-7.83, 4.13, 28.77], [-10.72, 2.05, 28.74], [-10.56, 2.96, 48.53], [-6.84, 2.97, 48.53], [-8.7, 6.0, 48.53], [-8.7, 1.96, 47.92], [-10.6, 5.03, 46.81], [-6.79, 5.03, 46.8], [-8.7, 1.98, 45.71], [-6.84, 0.98, 45.1], [-10.55, 0.96, 45.09], [-8.71, 4.06, 45.1], [-8.67, 0.07, 41.8], [-10.68, 3.16, 41.81], [-1.07, 0.05, 41.81], [-6.81, 5.2, 41.2], [-8.71, 2.14, 40.1], [-10.63, 5.2, 40.07], [-1.08, 2.14, 38.98], [-10.66, 1.14, 38.37], [-8.66, 4.18, 38.37], [-6.82, 1.16, 38.37], [-1.08, 0.24, 35.12], [-8.76, 0.27, 35.14], [-10.61, 3.28, 35.16], [-10.63, 5.38, 34.58], [-1.05, 2.32, 33.4], [-8.75, 2.32, 33.36], [-10.61, 5.4, 32.38], [-8.81, 4.41, 31.62], [-0.99, 4.39, 31.67], [-10.64, 1.33, 31.71], [-4.84, 6.03, 48.53], [-1.12, 6.04, 48.53], [-2.97, 2.94, 48.53], [-2.98, 5.02, 47.92], [-4.88, 1.97, 46.81], [-1.07, 1.97, 46.8], [-2.98, 5.04, 45.71], [-1.11, 4.04, 45.1], [-4.83, 4.03, 45.09], [-2.99, 1.0, 45.1], [-2.95, 3.13, 41.8], [-4.96, 0.09, 41.81], [-6.8, 3.12, 41.81], [-1.08, 2.14, 41.2], [-2.99, 5.2, 40.1], [-4.91, 2.13, 40.07], [-6.81, 5.2, 38.98], [-4.94, 4.2, 38.37], [-2.93, 1.11, 38.37], [-1.1, 4.22, 38.37], [-6.75, 3.31, 34.98], [-3.08, 3.33, 34.97], [-4.9, 0.23, 34.93], [-4.92, 2.31, 34.29], [-6.88, 5.39, 33.31], [-2.96, 5.39, 33.28], [-4.94, 2.31, 32.04], [-3.01, 1.31, 31.56], [-6.83, 1.28, 31.55], [-4.94, 4.43, 31.53]], "largest_force_eV_per_A": 0.041}, "notes_on_the_results": {"warnings": ["r²SCAN all but closes InN's gap, so its edges are less sure."]}, "run_times": ["structure search with the learned potential PET-MAD and D3 (164 atoms): 222 s on 16 vCPUs (Intel Xeon).", "r²SCAN+rVV10 potentials and edges of a bulk crystal in our DFT code, 2 runs (4 to 10 atoms): 4 to 7 s each on 16 vCPUs (AMD EPYC).", "HSE06 band edges of a bulk crystal in our DFT code, 2 runs (4 to 10 atoms): 6 to 19 s each on 16 vCPUs (AMD EPYC, Intel Xeon).", "r²SCAN+rVV10 relaxation of a slab in our DFT code, 3 runs (60 to 164 atoms): 29 to 681 s each on 16 vCPUs (AMD EPYC, Intel Xeon).", "r²SCAN+rVV10 single point of a slab in our DFT code, 3 runs (60 to 164 atoms): 37 to 204 s each on 16 vCPUs (AMD EPYC, Intel Xeon)."]}